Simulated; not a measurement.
{"series": "The (0001) films of WC (WC type) with both faces ending in W", "what_changes": "the thickness", "about": "These values are gathered from the members' own records, and the series may have further members that aren't given here. A pair of members is compared in the methods that have both. The methods disagree on it if two put it in opposite orders, each by more than any stated margin, and it's otherwise too close to tell if one is within that margin. Signs are counted likewise. A percentage is null where the mean size is within the margin. Agreement between methods doesn't show that they're right.", "quantities": [{"quantity": "the ballistic conductance per area along [11-20], in 1/(fΩ m²)", "methods_and_checks": ["Plane-wave DFT in VASP, for perfect, free-standing cuts through the crystal, relaxed in r²SCAN in their shortest repeat, and scaled to each other method's lattice. PBEsol+SOC has spin–orbit coupling. Sizes are nominal. The ballistic conductance counts the open channels at 300 K, and isn't a resistivity. It hasn't been checked against measurements."], "members": [{"member": "0.43 nm, of W2C", "note": "In PBEsol and RPBE the conductance changes by over half within 0.1 eV of the chemical potential, so a small error in the levels would move it much.", "r²SCAN": 0.48, "PBEsol": 0.65, "RPBE": 0.535, "PBEsol+SOC": 0.701}, {"member": "0.71 nm, of W3C2", "r²SCAN": 0.517, "PBEsol": 0.632, "RPBE": 0.566, "PBEsol+SOC": 0.67}, {"member": "0.99 nm, of W4C3", "r²SCAN": 0.469, "PBEsol": 0.519, "RPBE": 0.485, "PBEsol+SOC": 0.53}, {"member": "1.28 nm, of W5C4", "r²SCAN": 0.394, "PBEsol": 0.426, "RPBE": 0.401, "PBEsol+SOC": 0.429}, {"member": "1.85 nm, of W7C6", "r²SCAN": 0.329, "PBEsol": 0.373, "RPBE": 0.339, "PBEsol+SOC": 0.374}, {"member": "2.41 nm, of W9C8", "r²SCAN": 0.306, "PBEsol": 0.353, "RPBE": 0.323, "PBEsol+SOC": 0.347}, {"member": "2.98 nm, of W11C10", "r²SCAN": 0.305, "PBEsol": 0.342, "RPBE": 0.313, "PBEsol+SOC": 0.332}, {"member": "4.12 nm, of W15C14", "r²SCAN": 0.292, "PBEsol": 0.336, "RPBE": 0.304, "PBEsol+SOC": 0.331}, {"member": "4.97 nm, of W18C17", "note": "In RPBE the fixed potential's levels differ from the self-consistent ones by over 0.02 eV at our one test point.", "r²SCAN": 0.287, "PBEsol": 0.326, "RPBE": 0.3, "PBEsol+SOC": 0.319}], "agreement": {"margin": 0.008, "all methods": {"on_each_member's_sign": {"agree": 9, "disagree": 0}, "on_each_pair's_order": {"agree": 32, "disagree": 1, "too_close_to_tell": 3}}, "PBEsol against r²SCAN": {"on_each_member's_sign": {"agree": 9, "disagree": 0}, "on_each_pair's_order": {"agree": 32, "disagree": 1, "too_close_to_tell": 3}, "mean_difference": 0.0642, "mean_absolute_difference_as_percent_of_the_mean_size": 17.1, "mean_absolute_difference_in_changes_between_members_as_percent_of_their_mean_size": 42.7}, "RPBE against r²SCAN": {"on_each_member's_sign": {"agree": 9, "disagree": 0}, "on_each_pair's_order": {"agree": 34, "disagree": 0, "too_close_to_tell": 2}, "mean_difference": 0.0208, "mean_absolute_difference_as_percent_of_the_mean_size": 5.5, "mean_absolute_difference_in_changes_between_members_as_percent_of_their_mean_size": 17.5}, "PBEsol+SOC against r²SCAN": {"on_each_member's_sign": {"agree": 9, "disagree": 0}, "on_each_pair's_order": {"agree": 32, "disagree": 1, "too_close_to_tell": 3}, "mean_difference": 0.0727, "mean_absolute_difference_as_percent_of_the_mean_size": 19.4, "mean_absolute_difference_in_changes_between_members_as_percent_of_their_mean_size": 63.0}}}, {"quantity": "the ballistic conductance per area along [1-100], in 1/(fΩ m²)", "methods_and_checks": ["Plane-wave DFT in VASP, for perfect, free-standing cuts through the crystal, relaxed in r²SCAN in their shortest repeat, and scaled to each other method's lattice. PBEsol+SOC has spin–orbit coupling. Sizes are nominal. The ballistic conductance counts the open channels at 300 K, and isn't a resistivity. It hasn't been checked against measurements."], "members": [{"member": "0.43 nm, of W2C", "note": "In PBEsol and RPBE the conductance changes by over half within 0.1 eV of the chemical potential, so a small error in the levels would move it much.", "r²SCAN": 0.477, "PBEsol": 0.646, "RPBE": 0.532, "PBEsol+SOC": 0.704}, {"member": "0.71 nm, of W3C2", "r²SCAN": 0.513, "PBEsol": 0.626, "RPBE": 0.56, "PBEsol+SOC": 0.673}, {"member": "0.99 nm, of W4C3", "r²SCAN": 0.467, "PBEsol": 0.519, "RPBE": 0.485, "PBEsol+SOC": 0.53}, {"member": "1.28 nm, of W5C4", "r²SCAN": 0.394, "PBEsol": 0.426, "RPBE": 0.401, "PBEsol+SOC": 0.429}, {"member": "1.85 nm, of W7C6", "r²SCAN": 0.328, "PBEsol": 0.372, "RPBE": 0.338, "PBEsol+SOC": 0.374}, {"member": "2.41 nm, of W9C8", "r²SCAN": 0.305, "PBEsol": 0.352, "RPBE": 0.322, "PBEsol+SOC": 0.347}, {"member": "2.98 nm, of W11C10", "r²SCAN": 0.304, "PBEsol": 0.341, "RPBE": 0.312, "PBEsol+SOC": 0.333}, {"member": "4.12 nm, of W15C14", "r²SCAN": 0.292, "PBEsol": 0.336, "RPBE": 0.304, "PBEsol+SOC": 0.333}, {"member": "4.97 nm, of W18C17", "note": "In RPBE the fixed potential's levels differ from the self-consistent ones by over 0.02 eV at our one test point.", "r²SCAN": 0.287, "PBEsol": 0.325, "RPBE": 0.3, "PBEsol+SOC": 0.32}], "agreement": {"margin": 0.008, "all methods": {"on_each_member's_sign": {"agree": 9, "disagree": 0}, "on_each_pair's_order": {"agree": 32, "disagree": 1, "too_close_to_tell": 3}}, "PBEsol against r²SCAN": {"on_each_member's_sign": {"agree": 9, "disagree": 0}, "on_each_pair's_order": {"agree": 32, "disagree": 1, "too_close_to_tell": 3}, "mean_difference": 0.064, "mean_absolute_difference_as_percent_of_the_mean_size": 17.1, "mean_absolute_difference_in_changes_between_members_as_percent_of_their_mean_size": 43.1}, "RPBE against r²SCAN": {"on_each_member's_sign": {"agree": 9, "disagree": 0}, "on_each_pair's_order": {"agree": 33, "disagree": 0, "too_close_to_tell": 3}, "mean_difference": 0.0208, "mean_absolute_difference_as_percent_of_the_mean_size": 5.6, "mean_absolute_difference_in_changes_between_members_as_percent_of_their_mean_size": 17.6}, "PBEsol+SOC against r²SCAN": {"on_each_member's_sign": {"agree": 9, "disagree": 0}, "on_each_pair's_order": {"agree": 32, "disagree": 1, "too_close_to_tell": 3}, "mean_difference": 0.0751, "mean_absolute_difference_as_percent_of_the_mean_size": 20.1, "mean_absolute_difference_in_changes_between_members_as_percent_of_their_mean_size": 65.8}}}, {"quantity": "the excess energy over the bulk and any surplus element, for the nominal surface, as a mean of both faces, in J/m²", "methods_and_checks": ["Plane-wave DFT in VASP, for perfect, free-standing cuts through the crystal, relaxed in r²SCAN in their shortest repeat, and scaled to each other method's lattice. PBEsol+SOC has spin–orbit coupling. Sizes are nominal. The ballistic conductance counts the open channels at 300 K, and isn't a resistivity. It hasn't been checked against measurements."], "members": [{"member": "0.43 nm, of W2C", "note": "In PBEsol and RPBE the conductance changes by over half within 0.1 eV of the chemical potential, so a small error in the levels would move it much.", "r²SCAN": 3.48, "PBEsol": 3.57, "RPBE": 3.07}, {"member": "0.71 nm, of W3C2", "r²SCAN": 3.59, "PBEsol": 3.69, "RPBE": 3.18}, {"member": "0.99 nm, of W4C3", "r²SCAN": 3.57, "PBEsol": 3.66, "RPBE": 3.15}, {"member": "1.28 nm, of W5C4", "r²SCAN": 3.55, "PBEsol": 3.64, "RPBE": 3.14}, {"member": "1.85 nm, of W7C6", "r²SCAN": 3.54, "PBEsol": 3.63, "RPBE": 3.12}, {"member": "2.41 nm, of W9C8", "r²SCAN": 3.54, "PBEsol": 3.63, "RPBE": 3.12}, {"member": "2.98 nm, of W11C10", "r²SCAN": 3.54, "PBEsol": 3.63, "RPBE": 3.13}, {"member": "4.12 nm, of W15C14", "r²SCAN": 3.55, "PBEsol": 3.63, "RPBE": 3.13}, {"member": "4.97 nm, of W18C17", "note": "In RPBE the fixed potential's levels differ from the self-consistent ones by over 0.02 eV at our one test point.", "r²SCAN": 3.54, "PBEsol": 3.63, "RPBE": 3.13}], "agreement": {"margin": 0.03, "all methods": {"on_each_member's_sign": {"agree": 9, "disagree": 0}, "on_each_pair's_order": {"agree": 14, "disagree": 0, "too_close_to_tell": 22}}, "PBEsol against r²SCAN": {"on_each_member's_sign": {"agree": 9, "disagree": 0}, "on_each_pair's_order": {"agree": 14, "disagree": 0, "too_close_to_tell": 22}, "mean_difference": 0.09, "mean_absolute_difference_as_percent_of_the_mean_size": 2.5, "mean_absolute_difference_in_changes_between_members_as_percent_of_their_mean_size": 14.3}, "RPBE against r²SCAN": {"on_each_member's_sign": {"agree": 9, "disagree": 0}, "on_each_pair's_order": {"agree": 14, "disagree": 0, "too_close_to_tell": 22}, "mean_difference": -0.414, "mean_absolute_difference_as_percent_of_the_mean_size": 11.7, "mean_absolute_difference_in_changes_between_members_as_percent_of_their_mean_size": 17.9}}}]}